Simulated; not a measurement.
{"film": "amorphous InGaZnO₄ of low density (5.53 g/cm³)", "defect": "an oxygen vacancy", "series": "Oxygen vacancies in amorphous InGaZnO₄ of low density (5.53 g/cm³), from site to site", "method": "Plane-wave PAW DFT in our DFT code, at the one k-point (¼, ¼, ¼) and at the film's own fixed lattice. r²SCAN found the structures, with the middle of a smooth cutoff at 330 eV in the searches and then at 540 eV. HSE06, DD-PBE0 and HISS are single points at those structures, at 510 eV. DD-PBE0 has 1/ε∞ = 0.292 of exact exchange, by the film's calculated ε∞, and HISS is a double range-separated hybrid. An even number of electrons was relaxed without spin, and then tested for a lower magnetic state in r²SCAN, but in the hybrids only at saddles with a narrow gap. \"HSE06, relaxed\" is no single point, but has each structure converged again in HSE06. At each charge DFT relaxed starting structures about the site, and for a full shell that stayed there a learned potential proposed more. The lowest form at the site was taken, which needn't be the lowest in the cell. Where hops were searched, it then settled, step by step, into any lower minimum that it reaches with its electrons kept, either over less than 0.2 eV or, if that minimum is no hop away, by a way no higher than its lowest hop. Values are for the settled form unless they say otherwise. A vacancy lies at that O site of the perfect film which is left over when all O are matched to those by the least movement, so it can move while trapped electrons stay on some of the same metals. An ionised one often settles at another site, and its main level then includes that move. Annealing, which wasn't done, would let an ionised one find lower sites and the glass close up further about it, and so raise its levels. A hop moves an O or H by over 1.5 Å to another site, or changes what an H is bonded to. It keeps any trapped electrons at every minimum and saddle on its way, and in r²SCAN has a barrier back of at least 0.15 eV. Its barrier is r²SCAN's highest saddle over the start, with no zero-point energy or correction for images. Where it has several, those within 0.1 eV of that one were tested too, and some lower ones, as where its prefactor is large. Its rate adds the waiting time over any of them that lengthens the wait by a quarter or more in some method. An untested one may still be the slowest. A rate is along that one way, and counts no time in any minimum but the start. A hop's end may fall further. A single hop may be undone, so these aren't the activation energies of diffusion. Climbing-image nudged elastic bands (NEBs) ran towards the likeliest neighbouring minima. A saddle was sought at each hump, and any that converged was relaxed down both sides, until saddles, or NEBs with no hump, joined the two ends, or a few rounds had run. The lowest hops found are given, with each sort of end in turn. Rates are from harmonic transition-state theory with quantum modes and no thermal expansion, times Skodje and Truhlar's tunnelling factor for a parabolic barrier. A prefactor is one saddle's rate divided by exp(−barrier/kT), so it includes the zero-point energy, which the barrier leaves out. Every method's rate has r²SCAN's prefactor, in which any other mode within 15 cm⁻¹ of zero counts as 15. The modes are the whole cell's, at the lower cutoff. Structures and charges are r²SCAN's. In, Ga and Zn count as bonded to O within 2.65, 2.35 and 2.5 Å, and to H within 2.45, 2.2 and 2.25. A bond to O is broken or made if it passes that by 0.15 Å on both sides. Coordinates are in Å from the O, the vacant site, the H or the middle of two H.", "film's_making": "The film is modelled by 8 cubic, periodic and stoichiometric cells of 168 atoms, with no surface and no hydrogen of their own. A learned potential cooled each from a melt, at 10 K/ps from 1,900 to 700 K, in a swollen box that it then released, which left it less dense, with wider voids. r²SCAN relaxed the cells to zero pressure, though a cube keeps a shear stress of about 1 GPa, and aged them: it put a vacancy (neutral, and +2) or a proton at each O, or a hydride beside each metal atom, relaxed, undid that and relaxed again, and kept any form that was over 0.04 eV lower with no O–O or metal–metal bond. A wider search can still find lower ones. A sputtered or ALD film isn't made so, and its structure may differ.", "known_errors": "At 34 sites r²SCAN's search was repeated with twice the effort and another seed. Of their 50 lowest barriers, 37 stayed within 0.05 eV. The rest moved by a median of 24%, and three several-fold, mostly as the defect began in another form. At the full cutoff and with opposite finite differences, 12 hops' r²SCAN prefactors moved by 0.08 of a decade (root mean square; 20%), but the harmonic approximation itself wasn't tested. Converged again in cells eight times as large, in r²SCAN at the lower cutoff, 61 barriers moved by 0.10 eV (root mean square; 12% of their mean), and most where the defect rearranges the film widely. Nine more had saddles whose filled level lay over r²SCAN's conduction edge or within 0.3 eV of it, and at least four of those ionised. Even with their electrons kept at the defect, the nine fell by 25% on average (17% in HSE06 at those structures), and two by over 75%. At the same structures, 31 r²SCAN barriers differed in VASP by 0.05 eV (root mean square; 6%). Against the RPA at the same structures, 36 barriers of defects with H were on average 12% lower in r²SCAN, and 7 to 8% in HSE06 and DD-PBE0, while HISS's scattered by 12%. For 24 of bare vacancies, the root mean square difference was 5% in HSE06 and DD-PBE0, 10% in r²SCAN and 14% in HISS. ", "lab_check": "We found no measured barrier or rate that is known to be this defect's, so these values are unchecked. Models of films' anneals and transistors' drift that were built on like calculations have missed their tests against measurements.", "cell": {"atoms": "In24 Ga24 Zn24 O96", "side_Å": 13.13, "film's_density_g/cm³": 5.53}, "site": "cell 3, site 116 (GaZn2), an O that was chosen at random, apart from its cell's others", "charges": [{"charge": "+2", "start": {"vacant_O_site_in_the_perfect_film": {"its_metals_(and_how_many_O_each_has)": "Ga at 1.85 Å (4 O), Zn at 1.87 Å (3 O), Zn at 1.97 Å (4 O)", "Bader_charge_e": -1.27, "electron's_potential_energy_over_the_mean_at_O_eV": 0.5}}, "search": "10 relaxations at neighbouring places, 20 NEBs and 20 saddles", "hops": [{"hop": "the vacancy moves", "saddles_on_the_way": 3, "film's_change": {"furthest_move": "O by 2.00 Å", "move_over_0.5_Å": "8 O, 2 Zn and 3 Ga", "bonds_broken": "2 Ga–O and 2 Zn–O", "bonds_made": "2 In–O, 2 Ga–O and 1 Zn–O"}, "saddle": {"its_unstable_mode_moves_most": "O", "moving_O's_metals": "Ga at 1.78 Å (3 O), Ga at 1.88 Å (5 O), Zn at 1.97 Å (3 O)", "atoms_within_3.5_Å_of_the_moving_O_xyz": "O 0.00 0.00 0.00; Ga -1.30 -1.20 -0.13; Ga 1.82 0.01 -0.44; Zn -0.03 1.75 0.92; O 1.54 2.04 -0.06; O 1.97 -1.92 -0.73; O -0.82 -2.83 0.35; O -0.64 1.50 -2.52; O -2.99 -0.62 -0.07; O 2.05 0.52 -2.26; Zn 0.18 -0.08 -3.12; O -1.57 2.21 1.71; O 3.15 -0.24 0.82", "imaginary_wavenumber_cm⁻¹": 42}, "end": {"metals_about_the_emptied_site": "GaZn2"}, "end_over_the_start_eV": {"r²SCAN": 0.08, "HSE06": 0.01, "DD-PBE0": -0.04, "HISS": -0.14, "HSE06, relaxed": 0.01}, "barrier_eV": {"r²SCAN": 0.91, "HSE06": 0.88, "DD-PBE0": 0.87, "HISS": 0.85, "HSE06, relaxed": 0.88}, "barrier's_range_across_methods": {"eV": 0.06, "percent_of_their_mean": 7}, "zero-point_change_eV": 0.04, "other_saddles_that_slow_it": [{"over_r²SCAN's_highest_eV": {"r²SCAN": -0.08, "HSE06": -0.03, "DD-PBE0": -0.02, "HISS": 0.07}, "imaginary_wavenumber_cm⁻¹": 95, "zero-point_change_eV": 0.0, "prefactor_THz": {"100 °C": 5.4, "250 °C": 5.8, "400 °C": 5.9}}], "rates": {"100 °C": {"prefactor_THz": 3.7, "log10_of_the_rate_per_second": {"r²SCAN": 0.2, "HSE06": 0.6, "DD-PBE0": 0.7, "HISS": 0.2, "HSE06, relaxed": 0.6}, "range_in_decades": 0.5}, "250 °C": {"prefactor_THz": 4.9, "log10_of_the_rate_per_second": {"r²SCAN": 3.9, "HSE06": 4.1, "DD-PBE0": 4.1, "HISS": 3.8, "HSE06, relaxed": 4.1}, "range_in_decades": 0.3}, "400 °C": {"prefactor_THz": 5.6, "log10_of_the_rate_per_second": {"r²SCAN": 5.8, "HSE06": 6.0, "DD-PBE0": 6.0, "HISS": 5.7, "HSE06, relaxed": 6.0}, "range_in_decades": 0.2}}, "notes": ["Its rates count the other saddle given too, while the barrier and the prefactor beside them are those of r²SCAN's highest alone. A height over it is from single points at both saddles, as the search left them, with spin tested only at a narrow gap. Relaxed HSE06 takes HSE06's."]}, {"hop": "the vacancy moves", "saddles_on_the_way": 2, "film's_change": {"furthest_move": "O by 1.69 Å", "move_over_0.5_Å": "8 O, 2 Zn, 3 Ga and 1 In", "bonds_broken": "1 In–O, 2 Ga–O and 2 Zn–O", "bonds_made": "2 In–O, 2 Ga–O and 1 Zn–O"}, "saddle": {"its_unstable_mode_moves_most": "Ga", "moving_O's_metals": "Zn at 1.91 Å (4 O), Ga at 1.93 Å (4 O), Zn at 1.93 Å (4 O)", "atoms_within_3.5_Å_of_the_moving_O_xyz": "O 0.00 0.00 0.00; Zn 0.53 1.64 -0.81; Ga -0.68 0.53 1.73; Zn -0.62 -1.62 -0.86; Ga 2.64 -1.01 0.32; O 0.41 1.90 2.21; O -0.48 -0.93 2.80; O 2.36 -0.14 1.85; O -1.28 -2.97 0.32; O -2.46 1.06 1.91; O 0.84 -2.84 -1.50; O 1.02 1.75 -2.70; O 2.49 2.29 0.13; O -0.10 3.40 -0.53; Zn -1.55 -2.33 2.05", "imaginary_wavenumber_cm⁻¹": 68}, "end": {"metals_about_the_emptied_site": "InGaZn"}, "end_over_the_start_eV": {"r²SCAN": 0.91, "HSE06": 0.85, "DD-PBE0": 0.82, "HISS": 0.78, "HSE06, relaxed": 0.82}, "barrier_eV": {"r²SCAN": 1.09, "HSE06": 1.14, "DD-PBE0": 1.15, "HISS": 1.19, "HSE06, relaxed": 1.15}, "barrier's_range_across_methods": {"eV": 0.09, "percent_of_their_mean": 8}, "zero-point_change_eV": 0.0, "rates": {"100 °C": {"prefactor_THz": 9.4, "log10_of_the_rate_per_second": {"r²SCAN": -1.8, "HSE06": -2.4, "DD-PBE0": -2.6, "HISS": -3.1, "HSE06, relaxed": -2.5}, "range_in_decades": 1.3}, "250 °C": {"prefactor_THz": 10.0, "log10_of_the_rate_per_second": {"r²SCAN": 2.5, "HSE06": 2.1, "DD-PBE0": 1.9, "HISS": 1.6, "HSE06, relaxed": 2.0}, "range_in_decades": 0.9}, "400 °C": {"prefactor_THz": 11.0, "log10_of_the_rate_per_second": {"r²SCAN": 4.8, "HSE06": 4.5, "DD-PBE0": 4.4, "HISS": 4.1, "HSE06, relaxed": 4.4}, "range_in_decades": 0.7}}}, {"hop": "the vacancy moves", "saddles_on_the_way": 2, "film's_change": {"furthest_move": "O by 2.46 Å", "move_over_0.5_Å": "3 O, 2 Zn and 2 Ga", "bonds_broken": "1 Ga–O and 2 Zn–O", "bonds_made": "1 Ga–O and 2 Zn–O"}, "saddle": {"its_unstable_mode_moves_most": "O", "moving_O's_metals": "Zn at 1.76 Å (3 O), Ga at 1.81 Å (4 O)", "atoms_within_3.5_Å_of_the_moving_O_xyz": "O 0.00 0.00 0.00; Zn 1.22 0.39 -1.20; Ga 0.44 -0.16 1.75; O -1.17 0.33 2.53; O 2.22 -1.54 -1.27; O 1.77 0.96 2.32; O 0.93 -1.84 2.29; Zn 0.78 -2.85 -1.00", "imaginary_wavenumber_cm⁻¹": 71}, "end": {"metals_about_the_emptied_site": "InGaZn"}, "end_over_the_start_eV": {"r²SCAN": 0.96, "HSE06": 0.86, "DD-PBE0": 0.82, "HISS": 0.74, "HSE06, relaxed": 0.86}, "barrier_eV": {"r²SCAN": 1.3, "HSE06": 1.23, "DD-PBE0": 1.2, "HISS": 1.11, "HSE06, relaxed": 1.23}, "barrier's_range_across_methods": {"eV": 0.19, "percent_of_their_mean": 16}, "zero-point_change_eV": 0.06, "rates": {"100 °C": {"prefactor_THz": 2.3, "log10_of_the_rate_per_second": {"r²SCAN": -5.2, "HSE06": -4.2, "DD-PBE0": -3.8, "HISS": -2.6, "HSE06, relaxed": -4.2}, "range_in_decades": 2.6}, "250 °C": {"prefactor_THz": 3.6, "log10_of_the_rate_per_second": {"r²SCAN": 0.0, "HSE06": 0.7, "DD-PBE0": 1.0, "HISS": 1.8, "HSE06, relaxed": 0.7}, "range_in_decades": 1.9}, "400 °C": {"prefactor_THz": 4.3, "log10_of_the_rate_per_second": {"r²SCAN": 2.9, "HSE06": 3.4, "DD-PBE0": 3.7, "HISS": 4.3, "HSE06, relaxed": 3.4}, "range_in_decades": 1.4}}}]}, {"charge": "0", "start": {"vacant_O_site_in_the_perfect_film": {"its_metals_(and_how_many_O_each_has)": "Ga at 1.85 Å (4 O), Zn at 1.87 Å (3 O), Zn at 1.97 Å (4 O)", "Bader_charge_e": -1.27, "electron's_potential_energy_over_the_mean_at_O_eV": 0.5}, "trapped_electrons": {"of_the_highest_filled_level": "Zn with 3 O has 22% (and gains 0.46 e), Ga with 3 O has 19% (and gains 0.62 e)", "closest_of_those_metals": "Zn–Ga at 2.49 Å, against 3.03 in the perfect film"}}, "search": "11 relaxations at neighbouring places, 14 NEBs and 14 saddles", "ionising": "It can give electrons to the conduction band. In r²SCAN the lowest such way found has its top 0.14 eV over the start. That is only an upper bound, and has no rate, since the band lies well over its true edge at this k-point.", "hops": "None with a converged saddle and its electrons trapped all the way was found within about 3.5 eV, which doesn't show that there is none."}], "note_on_the_runs": "A run of rough relaxations has up to four, with the time of all and the steps of the longest.", "run_times": ["rough r²SCAN relaxations of a search, in our DFT code, 6 runs (167 atoms): 171 to 399 s each on 8 vCPUs (AMD EPYC).", "rough r²SCAN bands, with their saddles and descents, in our DFT code, 34 runs (167 atoms): 123 to 1,896 s each on 8 vCPUs (AMD EPYC).", "r²SCAN saddle search and single point, in our DFT code, 4 runs (167 atoms): 279 to 1,002 s each on 8 vCPUs (AMD EPYC).", "single points in HSE06, DD-PBE0, HISS, with the search for lower states, in our DFT code, 6 runs (167 atoms): 38 to 75 s each on one H200.", "HSE06 saddle search and single point, in our DFT code, 3 runs (167 atoms): 31 to 33 s each on one H200.", "r²SCAN relaxation and single point, in our DFT code, 3 runs (167 atoms): 233 to 292 s each on 8 vCPUs (AMD EPYC).", "HSE06 relaxation and single point, in our DFT code, 3 runs (167 atoms): 22 to 26 s each on one H200.", "the whole cell's rough r²SCAN force constants, by finite differences, in our DFT code, 4 runs (167 atoms): 155 to 200 s each on one H200.", "the whole cell's rough r²SCAN force constants, by finite differences, in our DFT code (167 atoms): 177 s on one H100.", "single points in r²SCAN, HSE06, DD-PBE0, HISS, with the search for lower states, in our DFT code, 2 runs (167 atoms): 42 to 47 s each on one H100."]}